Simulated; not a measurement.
{"material": "Pm-3m MgPd(110) on R-3m KPrO₂(10-14)", "family": "metals on semiconductors and insulators", "design": {"substrate": "KPrO2", "film": "MgPd", "fit": 1}, "method": "One abrupt interface between two stoichiometric slabs in vacuum, at 0 K, with the film strained to the substrate. Indices are on the axes of each space group's standard setting. Each crystal was relaxed beforehand in r²SCAN+rVV10 in VASP. The learned potential PET-MAD ranked its faces and endings, and with D3 chose the arrangement, and but for magnetic metals and some other magnets set the film's thinning and inner displacements and each slab's far face, which DFT holds as they are. r²SCAN+rVV10 in our DFT code (PAW, 480 eV, dipole correction) relaxed up to 6 Å on each side of the interface, and the same atoms of each slab alone, for up to three pairs of endings. The values are those of the pair with the highest work of separation less the cost of its two cuts, which is the potential's less what the bare slabs gain in DFT. Band edges are those of the unstrained bulk crystals in HSE06, plus any spin–orbit shift from r²SCAN in VASP, lined up by the atoms' potentials in each slab's middle, and followed to the interface along any field there.", "check_against_measurements": {"summary": "The barriers were compared with published measurements on 249 pairs, whatever face was measured and with a pair's two barriers related by its measured gap, and were 0.45 eV off for electrons and 0.53 for holes (root mean square), with the largest misses on wide gaps. Their differences between two substrates under one metal beat predicting none, though for electrons only narrowly without the gaps of over 5 eV, but those between two metals on one substrate didn't: they were 0.44 eV off against 0.38, though 70% of those measured at 0.2 eV or more had the right sign. The works were compared with those of 62 pairs, mostly from liquid drops on ceramics or glass and then raised by 28% (the median by which the solid metals' calculated surface energies exceed their liquids' measured surface tensions), and were 0.76 J/m² too high on average, most of all on nitrides, SiC and diamond, and their differences were worse than predicting none (1.04 against 0.54 J/m²). The dipole is unchecked. Where two metals' barriers were calculated to differ by 0.65 eV or more, the measured difference was typically a third of that, so a ranking of metals is the calculation's, and may not hold in real contacts. The 25 electron barriers that were calculated at 0.6 eV or less, with 1.5 eV or more for holes, were 0.5 eV too low on average. About a fifth of the library was added after this comparison: most of its magnets, ordered alloys and semimetals, every crystal of over 24 atoms, and those with Pr, Nd or a noble gas. Eleven electron barriers with those metals, seven of them Cr's, were then 0.77 eV off, or 0.43 without Cr on BN, which was 2.2 eV too low. Three more were stopped unfinished.", "properties": {"electron barrier": {"bar": "missed, with an error in a change of substrate of 0.63 eV, against a bar of 0.40 and 1.31 for predicting no change", "least_change_taken_as_resolved": "0.65 eV"}, "hole barrier": {"bar": "missed, with an error in a change of substrate of 0.80 eV, against a bar of 0.40 and 1.71 for predicting no change", "least_change_taken_as_resolved": "0.8 eV"}}, "failed": {"a barrier's change between two metals on one substrate": "an error of 0.44 eV, against a bar of 0.40 and 0.38 for predicting no change", "work of separation": "an error in a change of 1.04 J/m², against a bar of 0.45 and 0.54 for predicting no change"}}, "known_limit": "Against measurements of liquid metals on crystals with a gap, this method's works of separation did worse than predicting no change. They are those of ideal, clean faces, and can be many times the measured ones, above all on diamond, SiC and nitrides.", "warnings": ["The 4f electrons of Pr are held in the core, as for a trivalent atom, by pslibrary's PAW files with an added f projector that was set by agreement with VASP.", "In real KPrO₂, 4f levels can lie inside this gap, which may then be narrower by over 1 eV, with a higher valence edge, and neither code has them.", "Nothing tests how far the two crystals would react in time, or whether this interface could be grown. Other faces, endings or oxygen contents can give very different values."], "substrate": {"formula": "KPrO2", "space_group": "R-3m", "lattice_lengths_A": [3.647, 3.647, 18.618], "face": "(10-14)", "cells_in_the_ending": 1, "outer_planes_before_relaxing": "KPrO, O at 0.4 Å, KPrO at 2.7 Å, O at 3.0 Å", "on_the_relaxed_bare_face": "each element's outermost atom lies at a depth of 0.0 Å for K, 0.1 Å for O and 0.2 Å for Pr", "hse06_gap_eV": 5.02, "r2scan_rvv10_gap_without_spin_orbit_coupling_eV": 4.01, "spin_orbit_coupling_included": true, "bare_ionisation_energy_eV": 4.92, "bare_electron_affinity_eV": -0.1}, "film": {"formula": "MgPd", "space_group": "Pm-3m", "lattice_lengths_A": [3.142, 3.142, 3.142], "face": "(110)", "cells_in_the_ending": 1, "outer_planes_before_relaxing": "MgPd, MgPd at 2.2 Å", "on_the_relaxed_bare_face": "each element's outermost atom lies at a depth of 0.0 Å for Mg and 0.3 Å for Pd", "note": "The lattice lengths are the unstrained crystal's, and the bare levels the strained film's.", "bare_work_function_eV": 4.25}, "fit": "6 cells of MgPd(110) on 3 of KPrO₂(10-14), with [1-12] along [20-2-1], in 82.1 Å² and 156 atoms; the film is strained by +0.5% and −2.6% in the plane and +1.1% along its normal", "values": {"electron_barrier_eV": 2.13, "hole_barrier_eV": 2.89, "work_of_separation_J_per_m2": 0.71, "shortest_distance_across_A": 2.01, "interface_dipole_eV": 2.22}, "standard_errors": {}, "definitions": {"electron_barrier_eV": "The substrate's conduction edge less the Fermi level.", "hole_barrier_eV": "The Fermi level less the substrate's valence edge.", "work_of_separation_J_per_m2": "The energy to part the interface into two relaxed slabs, with the film still strained.", "shortest_distance_across_A": "The shortest distance between an atom of the substrate and one of the film.", "interface_dipole_eV": "How far joining raises the film's levels against the substrate's, from where a common vacuum level puts them."}, "search": ["the learned potential PET-MAD, with D3's dispersion, relaxed 32 placings, and has a work of separation of 0.79 J/m² for this one", "KPrO₂ ends, before relaxing and in one cell of its face, in KPrO, O at 0.4 Å, KPrO at 2.7 Å, O at 3.0 Å", "MgPd ends, before relaxing and in one cell of its face, in MgPd, MgPd at 2.2 Å", "the potential has no spin, and was given La in place of Pr"], "other_endings": [], "bonding": "shortest distance across 2.01 Å (Mg–O, the film's atom first); contacts within 1.17 times their covalent radii and 0.7 Å of both atoms' shortest: Mg–O 2.4 per nm² at 2.01–2.02 Å, Pd–K 4.9 per nm² at 3.29–3.92 Å, Pd–Pr 4.9 per nm² at 3.31–3.98 Å, Mg–K 2.4 per nm² at 3.32–3.41 Å, Mg–Pr 2.4 per nm² at 3.49–3.50 Å", "structure": {"cell_A": [[0.0, 7.5, 0.0], [-10.941, 0.0, 0.0], [0.0, 0.0, 44.8]], "symbols": "O K Pr O O K Pr O O K Pr O O K Pr O O K Pr O O K Pr O O K Pr O O K Pr O O K Pr O O K Pr O O K Pr O O K Pr O O K Pr O O K Pr O O K Pr O O K Pr O O K Pr O O K Pr O O K Pr O O K Pr O O K Pr O Mg Pd Mg Pd Mg Pd Mg Pd Mg Pd Mg Pd Mg Pd Mg Pd Mg Pd Mg Pd Mg Pd Mg Pd Mg Pd Mg Pd Mg Pd Mg Pd Mg Pd Mg Pd Mg Pd Mg Pd Mg Pd Mg Pd Mg Pd Mg Pd Mg Pd Mg Pd Mg Pd Mg Pd Mg Pd Mg Pd Mg Pd Mg Pd Mg Pd Mg Pd Mg Pd Mg Pd", "substrate_atoms": 84, "positions_from_the_learned_potential_A": [[-5.47, 6.49, 7.34], [-3.64, 4.32, 7.23], [-3.65, 0.46, 7.4], [-5.47, 2.13, 7.59], [-3.65, 0.75, 9.76], [-5.47, 6.09, 10.02], [-5.47, 2.38, 9.96], [-3.65, 3.95, 10.2], [-5.47, 2.56, 12.46], [-3.65, 0.41, 12.65], [-3.65, 4.16, 12.65], [-5.47, 5.75, 12.84], [-3.65, 4.33, 15.07], [-5.47, 2.18, 15.26], [-5.47, 5.93, 15.26], [-3.65, 0.03, 15.45], [-5.47, 6.11, 17.68], [-3.65, 3.95, 17.87], [-3.65, 0.2, 17.87], [-5.47, 1.8, 18.06], [-3.62, 0.4, 20.32], [-5.46, 5.71, 20.51], [-5.46, 1.99, 20.51], [-3.63, 3.58, 20.78], [-5.49, 2.11, 22.85], [-7.19, 0.03, 23.29], [-7.24, 3.75, 23.14], [-5.44, 5.21, 23.06], [-1.83, 6.49, 7.34], [-10.94, 4.32, 7.23], [-0.0, 0.46, 7.4], [-1.82, 2.13, 7.59], [-10.94, 0.75, 9.76], [-1.82, 6.09, 10.02], [-1.83, 2.38, 9.96], [-0.0, 3.95, 10.2], [-1.82, 2.56, 12.46], [-0.0, 0.41, 12.65], [-0.0, 4.16, 12.65], [-1.82, 5.75, 12.84], [-0.0, 4.33, 15.07], [-1.82, 2.18, 15.26], [-1.82, 5.93, 15.26], [-0.0, 0.03, 15.45], [-1.82, 6.11, 17.68], [-0.0, 3.95, 17.87], [-0.0, 0.2, 17.87], [-1.82, 1.8, 18.06], [-0.0, 0.4, 20.33], [-1.85, 5.76, 20.58], [-1.81, 2.04, 20.55], [-10.93, 3.74, 20.85], [-1.72, 2.28, 22.89], [-3.7, 7.44, 23.15], [-3.72, 3.66, 23.29], [-1.98, 5.29, 23.73], [-9.12, 6.49, 7.34], [-7.29, 4.32, 7.23], [-7.3, 0.46, 7.4], [-9.12, 2.13, 7.59], [-7.29, 0.75, 9.76], [-9.12, 6.09, 10.02], [-9.12, 2.38, 9.96], [-7.29, 3.95, 10.2], [-9.12, 2.56, 12.46], [-7.29, 0.41, 12.65], [-7.29, 4.16, 12.65], [-9.12, 5.75, 12.84], [-7.29, 4.33, 15.07], [-9.12, 2.18, 15.26], [-9.12, 5.93, 15.26], [-7.29, 0.03, 15.45], [-9.12, 6.11, 17.68], [-7.29, 3.95, 17.87], [-7.29, 0.2, 17.87], [-9.12, 1.8, 18.06], [-7.31, 0.41, 20.3], [-9.08, 5.8, 20.59], [-9.13, 2.02, 20.54], [-7.31, 3.61, 20.74], [-9.18, 2.28, 22.85], [-0.1, 0.12, 23.37], [-10.91, 3.85, 23.27], [-8.95, 5.34, 23.68], [-0.95, 6.72, 37.57], [-3.68, 6.71, 37.34], [-2.77, 5.46, 35.22], [-1.86, 0.46, 35.26], [-0.95, 6.71, 33.02], [-3.68, 6.71, 33.02], [-2.77, 5.47, 30.78], [-1.84, 0.47, 30.81], [-0.93, 6.72, 28.62], [-3.63, 6.69, 28.51], [-2.51, 5.52, 25.68], [-1.86, 0.47, 26.51], [-6.42, 6.72, 37.57], [-9.15, 6.71, 37.34], [-8.24, 5.46, 35.22], [-7.33, 0.46, 35.26], [-6.42, 6.71, 33.02], [-9.15, 6.71, 33.02], [-8.23, 5.46, 30.79], [-7.3, 0.45, 30.79], [-6.38, 6.68, 28.5], [-9.1, 6.68, 28.56], [-8.45, 5.52, 25.65], [-7.35, 0.46, 26.47], [-2.77, 1.72, 37.57], [-5.5, 1.71, 37.34], [-4.59, 0.46, 35.22], [-3.68, 2.96, 35.26], [-2.77, 1.71, 33.02], [-5.51, 1.71, 33.02], [-4.57, 0.45, 30.77], [-3.71, 2.98, 30.79], [-2.78, 1.74, 28.61], [-5.5, 1.72, 28.61], [-4.59, 0.49, 26.38], [-3.65, 3.02, 26.42], [-8.24, 1.72, 37.57], [-0.03, 1.71, 37.34], [-10.06, 0.46, 35.22], [-9.15, 2.96, 35.26], [-8.24, 1.71, 33.02], [-0.04, 1.71, 33.02], [-10.03, 0.44, 30.8], [-9.16, 2.96, 30.81], [-8.23, 1.72, 28.6], [-0.04, 1.73, 28.67], [-10.06, 0.51, 26.49], [-9.14, 2.98, 26.43], [-4.59, 4.22, 37.57], [-7.33, 4.21, 37.34], [-6.42, 2.96, 35.22], [-5.5, 5.46, 35.26], [-4.59, 4.21, 33.02], [-7.33, 4.21, 33.02], [-6.43, 2.98, 30.77], [-5.5, 5.47, 30.77], [-4.61, 4.26, 28.5], [-7.35, 4.25, 28.51], [-6.39, 2.95, 26.37], [-5.49, 5.46, 26.25], [-10.06, 4.22, 37.57], [-1.86, 4.21, 37.34], [-0.95, 2.96, 35.22], [-0.03, 5.46, 35.26], [-10.06, 4.21, 33.02], [-1.86, 4.21, 33.02], [-0.98, 2.99, 30.8], [-0.03, 5.46, 30.81], [-10.05, 4.2, 28.6], [-1.89, 4.26, 28.55], [-0.94, 2.93, 26.43], [-0.01, 5.46, 26.54]], "relaxed_positions_A": [[-5.47, 6.49, 7.34], [-3.64, 4.32, 7.23], [-3.65, 0.46, 7.4], [-5.47, 2.13, 7.59], [-3.65, 0.75, 9.76], [-5.47, 6.09, 10.02], [-5.47, 2.38, 9.96], [-3.65, 3.95, 10.2], [-5.47, 2.56, 12.46], [-3.65, 0.41, 12.65], [-3.65, 4.16, 12.65], [-5.47, 5.75, 12.84], [-3.65, 4.33, 15.07], [-5.47, 2.18, 15.26], [-5.47, 5.93, 15.26], [-3.65, 0.03, 15.45], [-5.47, 6.11, 17.68], [-3.65, 3.95, 17.87], [-3.65, 0.2, 17.87], [-5.47, 1.8, 18.06], [-3.62, 0.39, 20.31], [-5.45, 5.7, 20.47], [-5.46, 1.96, 20.48], [-3.63, 3.56, 20.75], [-5.5, 2.07, 22.85], [-7.21, 0.0, 23.22], [-7.24, 3.72, 23.05], [-5.44, 5.21, 23.01], [-1.83, 6.49, 7.34], [-10.94, 4.32, 7.23], [-0.0, 0.46, 7.4], [-1.82, 2.13, 7.59], [-10.94, 0.75, 9.76], [-1.82, 6.09, 10.02], [-1.83, 2.38, 9.96], [-0.0, 3.95, 10.2], [-1.82, 2.56, 12.46], [0.0, 0.41, 12.65], [0.0, 4.16, 12.65], [-1.82, 5.75, 12.84], [0.0, 4.33, 15.07], [-1.82, 2.18, 15.26], [-1.82, 5.93, 15.26], [0.0, 0.03, 15.45], [-1.82, 6.11, 17.68], [0.0, 3.95, 17.87], [0.0, 0.2, 17.87], [-1.82, 1.8, 18.06], [-0.0, 0.37, 20.31], [-1.86, 5.75, 20.53], [-1.81, 2.0, 20.52], [-10.93, 3.7, 20.8], [-1.72, 2.21, 22.85], [-3.71, 7.42, 23.09], [-3.71, 3.63, 23.19], [-1.98, 5.25, 23.68], [-9.12, 6.49, 7.34], [-7.29, 4.32, 7.23], [-7.3, 0.46, 7.4], [-9.12, 2.13, 7.59], [-7.29, 0.75, 9.76], [-9.12, 6.09, 10.02], [-9.12, 2.38, 9.96], [-7.29, 3.95, 10.2], [-9.12, 2.56, 12.46], [-7.29, 0.41, 12.65], [-7.29, 4.16, 12.65], [-9.12, 5.75, 12.84], [-7.29, 4.33, 15.07], [-9.12, 2.18, 15.26], [-9.12, 5.93, 15.26], [-7.29, 0.03, 15.45], [-9.12, 6.11, 17.68], [-7.29, 3.95, 17.87], [-7.29, 0.2, 17.87], [-9.12, 1.8, 18.06], [-7.31, 0.39, 20.3], [-9.09, 5.77, 20.53], [-9.13, 1.97, 20.51], [-7.3, 3.59, 20.71], [-9.18, 2.21, 22.83], [-0.08, 0.06, 23.27], [-10.9, 3.78, 23.17], [-8.95, 5.31, 23.62], [-0.95, 6.71, 37.64], [-3.69, 6.71, 37.4], [-2.78, 5.45, 35.28], [-1.86, 0.45, 35.32], [-0.95, 6.7, 33.08], [-3.69, 6.7, 33.08], [-2.78, 5.46, 30.8], [-1.85, 0.45, 30.86], [-0.94, 6.7, 28.63], [-3.65, 6.67, 28.5], [-2.49, 5.49, 25.61], [-1.87, 0.44, 26.52], [-6.42, 6.71, 37.64], [-9.16, 6.71, 37.4], [-8.25, 5.45, 35.28], [-7.33, 0.45, 35.32], [-6.42, 6.7, 33.08], [-9.16, 6.7, 33.08], [-8.24, 5.45, 30.8], [-7.31, 0.44, 30.84], [-6.38, 6.66, 28.53], [-9.11, 6.67, 28.55], [-8.47, 5.49, 25.58], [-7.36, 0.4, 26.48], [-2.78, 1.71, 37.64], [-5.51, 1.71, 37.4], [-4.6, 0.45, 35.28], [-3.69, 2.95, 35.32], [-2.78, 1.7, 33.08], [-5.51, 1.7, 33.08], [-4.58, 0.43, 30.8], [-3.72, 2.97, 30.85], [-2.79, 1.72, 28.63], [-5.51, 1.7, 28.62], [-4.6, 0.48, 26.34], [-3.67, 3.02, 26.44], [-8.25, 1.71, 37.64], [-0.04, 1.71, 37.4], [-10.07, 0.45, 35.28], [-9.16, 2.95, 35.32], [-8.25, 1.7, 33.08], [-0.04, 1.7, 33.08], [-10.04, 0.43, 30.82], [-9.17, 2.95, 30.86], [-8.24, 1.7, 28.62], [-0.05, 1.71, 28.65], [-10.06, 0.5, 26.42], [-9.16, 2.99, 26.46], [-4.6, 4.21, 37.64], [-7.33, 4.21, 37.4], [-6.42, 2.95, 35.28], [-5.51, 5.45, 35.32], [-4.6, 4.2, 33.08], [-7.34, 4.2, 33.08], [-6.44, 2.97, 30.8], [-5.51, 5.45, 30.83], [-4.63, 4.23, 28.54], [-7.37, 4.23, 28.5], [-6.41, 2.91, 26.36], [-5.5, 5.42, 26.27], [-10.07, 4.21, 37.64], [-1.86, 4.21, 37.4], [-0.95, 2.95, 35.28], [-0.04, 5.45, 35.32], [-10.07, 4.2, 33.08], [-1.86, 4.2, 33.08], [-0.98, 2.98, 30.82], [-0.04, 5.45, 30.87], [-10.07, 4.19, 28.63], [-1.9, 4.24, 28.54], [-0.97, 2.91, 26.4], [-0.0, 5.44, 26.54]], "largest_force_eV_per_A": 0.041}, "run_times": ["structure search with the learned potential PET-MAD and D3 (156 atoms): 210 s on 16 vCPUs (AMD EPYC).", "r²SCAN+rVV10 potentials and edges of a bulk crystal in our DFT code (4 atoms): 7 s on 16 vCPUs (AMD EPYC).", "HSE06 band edges of a bulk crystal in our DFT code (4 atoms): 38 s on 16 vCPUs (AMD EPYC).", "r²SCAN+rVV10 relaxation of a slab in our DFT code, 3 runs (72 to 156 atoms): 58 to 750 s each on 16 vCPUs (AMD EPYC, Intel Xeon).", "r²SCAN+rVV10 single point of a slab in our DFT code, 3 runs (72 to 156 atoms): 65 to 655 s each on 16 vCPUs (AMD EPYC, Intel Xeon)."]}